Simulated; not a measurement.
{"formula": "Hf2Ir5Pt", "space_group": "Pbam", "property": "Bader charges", "method": {"name": "r²SCAN, with Bader's analysis of the density", "program": "our DFT code", "known_error": "In our tests on over 100 crystals, our DFT code's and VASP's mean charges of an element differed by 0.01 e in the median, and by about 0.3 e at most, in perchlorates, where our DFT code's match a calculation with all the electrons."}, "notes": ["A Bader charge is not an oxidation state: in a salt it's usually smaller, and in an alloy it also counts how the atoms share the space.", "Our own script averages the atoms' charges, and gives any maximum of the density on a bond between two like atoms of a non-metal or metalloid to those atoms.", "Electrons between the atoms, as in an electride, count as an atom's unless the density has a maximum there.", "The values leave out spin–orbit coupling."], "structure": {"cell": {"a": 5.579, "b": 11.167, "c": 3.957}, "sites": [["Hf", "4g", 0.2456, 0.1267, 0], ["Ir", "2b", 0, 0, 0.5], ["Ir", "4g", 0.2493, 0.3741, 0], ["Ir", "4h", 0.0023, 0.7516, 0.5], ["Pt", "2d", 0, 0.5, 0.5]], "relaxed_in": "r²SCAN", "starting_structure": "a guess, made by putting other elements into another crystal's structure, and relaxing or resizing it with learned potentials"}, "values": {"mean_charges_e": {"Hf": 1.91, "Ir": -0.62, "Pt": -0.73}, "mean_basin_volumes_Å3": {"Hf": 10.9, "Ir": 16.9, "Pt": 17.2}}, "ground_state": {"method": "r²SCAN", "program": "our DFT code", "energy_above_hull_meV_per_atom": 0, "magnetic_order": "none"}, "run_times": {"this_property": ["Our DFT code, r²SCAN single point with Bader charges (16 atoms, 378 k-points): 29 s on 16 vCPUs (AMD EPYC)."]}}